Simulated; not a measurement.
{"formula": "Sc2Zn7", "space_group": "Cmcm", "property": "plasma frequency and Fermi velocity", "method": {"name": "r²SCAN", "program": "The DFT code and BoltzTraP2 26.3.1", "known_error": "In our tests on 28 metals, its plasma frequencies missed the measured ones by 13% in the median and were mostly too high, most of all in the magnets Fe and FeSn, at 1.7 and 2.6 times the measured."}, "notes": ["BoltzTraP2 interpolated the bands from 6622 irreducible k-points. The sums over the Fermi surface are at 300 K, without spin–orbit coupling. The plasma frequency is Drude's, unscreened. All electrons are taken to have one mean free path λ, which isn't calculated. Correlations that make electrons heavier are left out."], "structure": {"cell": {"a": 8.589, "b": 5.091, "c": 12.888}, "sites": [["Sc", "8f", 0, 0.1613, 0.1227], ["Zn", "4c", 0, 0.6627, 0.25], ["Zn", "8g", 0.2489, 0.4132, 0.25], ["Zn", "16h", 0.1615, 0.3315, 0.5749]], "relaxed_in": "r²SCAN", "starting_structure": "a guess, made by putting other elements into another crystal's structure, and relaxing or resizing it with learned potentials"}, "values": {"plasma_frequency_eV": 3.02, "rms_fermi_velocity_1e5_m_per_s": 4.02, "resistivity_times_mean_free_path_1e-16_ohm_m2": 24.2, "lowest_plasma_frequency_eV": 2.85, "highest_plasma_frequency_eV": 3.2, "resistivity_times_mean_free_path_along_best_axis_1e-16_ohm_m2": 20.7, "resistivity_times_mean_free_path_along_worst_axis_1e-16_ohm_m2": 27.2}, "ground_state": {"method": "r²SCAN", "program": "dft", "energy_above_hull_meV_per_atom": 5, "magnetic_order": "none"}, "notes_on_the_results": {"notes": ["The plasma frequency is 3.20 eV along a, 3.01 along b and 2.85 along c, with a root mean square of 3.02. On their own k-mesh, these sums have 0.34 states per eV and atom at the Fermi level.", "The resistivity times λ is 20.7 × 10⁻¹⁶ Ω m² along a, 25.5 along b and 27.2 along c, with a harmonic mean of 24.2."]}, "run_times": {"this_property": ["r²SCAN single point with band energies, 15 runs (18 atoms, 192 k-points): from 14 s (bands at 62 k-points) to 91 s (bands at 1,656 k-points) on 16 vCPUs (AMD EPYC), summing to 13 min.", "BoltzTraP2, band interpolation and Boltzmann transport, 5 runs (18 atoms, 9 bands): from 5 s (62 irreducible k-points) to 35 s (2,188 irreducible k-points) on 4 vCPUs (Intel Xeon), summing to 61 s.", "BoltzTraP2, band interpolation and Boltzmann transport (18 atoms, 9 bands, 6,622 irreducible k-points): 2.5 min on 32 vCPUs (AMD EPYC).", "Together these used 4.8 vCPU-hours."]}}